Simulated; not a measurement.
{"title": "Ar dissolved in TiAl, between its sites and at its vacancies", "series": ["Ar in intermetallic compounds, at vacancies", "Ar in intermetallic compounds, between the sites", "Light impurities in TiAl, at Al vacancies", "Light impurities in TiAl, at Ti vacancies", "Light impurities in TiAl, between the sites"], "method": "Plane-wave PAW DFT in VASP 6.6.1, in a neutral periodic cell of the ideal crystal, of fixed size, with no spin–orbit coupling. The supercells have no spin, though PBEsol tested the guest's main structures for a moment. The learned potentials PET-MAD-S 1.6 and PET-OMat-S 1.0 proposed structures and shaped the optimiser's steps, and give none of the values. r²SCAN relaxed them with quicker settings: a coarse 2×2×2 k-mesh, a smearing of 0.2 eV, a cutoff of 400 eV, and softer PAW datasets, some with fewer semicore shells. Those also gave the guest's force constants, by central differences with the host held still. Its final energies are single points at 500 eV, with the recommended or harder datasets, on a 5×5×4 mesh in the coarse mesh's density (Harris's energy), extrapolated from a smearing of 0.1 eV to none. For those each structure was given any symmetry that it had within 0.1 Å, and stretched to those datasets' lattice, which was relaxed at 800 eV. r²SCAN+rVV10, PBEsol and RPBE gave single points at those structures on the coarse mesh, stretched to each one's own lattice (for r²SCAN+rVV10 only to first order, by the pressure), and take r²SCAN's correction for the mesh and its force constants. Each relaxed its own gases and elements.", "search": "Each potential relaxed the guest from starts all over the crystal and within 2.8 Å of each vacancy, and shook the lowest forms. Forms with a neighbour of another element in the vacancy, and the guest at that neighbour's site, were also sought. r²SCAN screened the unlike low ones by single points, and relaxed the likeliest. A lower form can be missed, and the guest meets no other defect or guest. Twenty random cases were searched again, harder and from another seed but with the same potentials. They gave no lower interstitial, and one trap that was 0.04 eV lower. ", "definitions": "A solution energy is that of putting one guest atom in the crystal, in the lowest form found, and is positive where that costs energy. It's static unless it has the zero-point energies, of the guest and the gas alone. At a vacancy the guest may take the empty site or lie beside it, and the removed atom joins its own pure element (face-centred cubic Al; hexagonal close-packed Ti), so those energies are lower in a crystal that is poor in that element, and the sites are not for one equilibrium. A binding energy is that gained when an interstitial guest meets a vacancy that is already there. A solubility is the guests per host atom in equilibrium with 1 bar of each named gas, for an ideal gas and guests that don't meet. Above about −2 it only says how far the guest's activity must fall for the solution to be dilute, and any compound that the guest forms with the host would cap it. Values at a temperature count the guest's own harmonic vibrations and its equivalent places, but not the host's vibrations, expansion, melting or changes of phase, which can be worth a decade or two. A relaxation volume is the defect's swelling of the crystal at a fixed shape: the rise in the cell's pressure times its volume, over the bulk modulus for an even scaling of the perfect crystal. A free crystal's can differ much where the crystal is anisotropic or its atoms shift under pressure, and a small one even in sign. The strain energy is roughly what the even swelling would release, and hasn't been taken off.", "known_errors": "We found no sound measurement for this sort of guest and host, so these values are unchecked. In tests, a still finer mesh moved solution and binding energies by up to 0.07 eV (6%) in eight cases, harder datasets at 600 eV by up to 0.04 eV (1%) in six, and a self-consistent density moved five solution energies by up to 0.03 eV (1%). Seventeen metals' vacancies were within 3% of a second program's. The fine mesh's own correction can be 0.6 eV (20 to 60%), so the other methods, which borrow it, aren't wholly independent. The cell's size wasn't tested. Relaxation volumes come from the coarse mesh, and were up to 12% off for five interstitials, and probably about 20% for copper's vacancy, though one doubtful test gave 50%.", "doubts": ["In tests with spin in another program, r²SCAN gave this crystal moments, alone or around a vacancy, which are probably an error of that functional. These runs leave them out."], "host": {"name": "TiAl", "structure": "CuAu type", "space_group": "P4/mmm (123)", "r²SCAN lattice constants, Å": [2.812, 2.812, 4.065], "r²SCAN bulk modulus, under a uniform stretch with no relaxation, GPa": 121, "supercell": "96 sites, about 11 Å or more from their images", "formation energy, eV per atom": {"r²SCAN": -0.45, "r²SCAN+rVV10": -0.45, "PBEsol": -0.41, "RPBE": -0.4}, "r²SCAN mean Bader charges, e": {"Ti": 0.76, "Al": -0.76}}, "forms": {"as an interstitial": {"solution energy, eV": {"from Ar gas": {"static": {"r²SCAN": 8.52, "r²SCAN+rVV10": 8.36, "PBEsol": 7.72, "RPBE": 8.59}, "with zero-point energies": {"r²SCAN": 8.58, "r²SCAN+rVV10": 8.41, "PBEsol": 7.77, "RPBE": 8.64}}}, "agreement": "r²SCAN, r²SCAN+rVV10, PBEsol and RPBE put the static solution energy from Ar gas from 7.72 to 8.59 eV, a spread of 10% of r²SCAN's value.", "log₁₀ of the solubility in this form": {"under Ar": {"100 °C": {"r²SCAN": -122.5, "r²SCAN+rVV10": -120.3, "PBEsol": -111.6, "RPBE": -123.5}, "400 °C": {"r²SCAN": -71.1, "r²SCAN+rVV10": -69.8, "PBEsol": -65.0, "RPBE": -71.6}, "800 °C": {"r²SCAN": -47.2, "r²SCAN+rVV10": -46.4, "PBEsol": -43.4, "RPBE": -47.5}}}, "r²SCAN's lowest form": {"form": "The guest lies 1.2 Å from the nearest site, which is one of Al. Site with no atom of its own within 0.7 Å: Al (1.2 Å from the guest). An atom of Al (2.2 Å from the guest) lies off the sites, or shares one.", "guest's nearest atoms' distances, Å": {"Al": [2.25], "Ti": [2.36, 2.36, 2.36, 2.36]}, "guest's Bader charge, e": -0.65, "guest's Bader volume, Å³": 15.4, "quanta of the guest's vibrations, meV": [32, 32, 41], "relaxation volume, Å³": 24.8, "strain energy of the fixed cell, eV": 0.15, "atoms around the guest (x y z from it, Å)": "Al 0.00 0.00 -2.25; Ti -1.52 1.52 0.99; Ti -1.52 -1.52 0.99; Ti 1.52 1.52 0.99; Ti 1.52 -1.52 0.99; Al 0.00 0.00 2.94; Al -2.84 0.00 -1.29; Al 2.84 0.00 -1.29; Al 0.00 2.84 -1.29; Al 0.00 -2.84 -1.29"}}, "at the Al vacancy": {"lone vacancy's formation energy, eV": {"r²SCAN": 3.06, "r²SCAN+rVV10": 3.13, "PBEsol": 2.88, "RPBE": 2.72}, "solution energy, with the making of the vacancy, eV": {"from Ar gas": {"static": {"r²SCAN": 6.95, "r²SCAN+rVV10": 6.8, "PBEsol": 6.27, "RPBE": 6.91}, "with zero-point energies": {"r²SCAN": 6.98, "r²SCAN+rVV10": 6.84, "PBEsol": 6.3, "RPBE": 6.94}}}, "binding energy, eV": {"static": {"r²SCAN": 4.64, "r²SCAN+rVV10": 4.69, "PBEsol": 4.32, "RPBE": 4.41}, "with zero-point energies": {"r²SCAN": 4.66, "r²SCAN+rVV10": 4.71, "PBEsol": 4.34, "RPBE": 4.42}}, "agreement": "r²SCAN, r²SCAN+rVV10, PBEsol and RPBE put the static binding energy from 4.32 to 4.69 eV, a spread of 8% of r²SCAN's value.", "log₁₀ of the vacancies per host atom that would trap half of the guests": {"100 °C": {"r²SCAN": -63.5, "r²SCAN+rVV10": -64.2, "PBEsol": -59.3, "RPBE": -60.4}, "400 °C": {"r²SCAN": -35.6, "r²SCAN+rVV10": -36.0, "PBEsol": -33.2, "RPBE": -33.8}, "800 °C": {"r²SCAN": -22.6, "r²SCAN+rVV10": -22.8, "PBEsol": -21.1, "RPBE": -21.5}}, "in r²SCAN": {"form": "The guest is on a site of Al, 0.68 Å from its centre.", "guest's nearest atoms' distances, Å": {"Ti": [2.54, 2.54, 2.54, 2.54], "Al": [3.01, 3.01, 3.01, 3.01]}, "guest's Bader charge, e": -0.38, "guest's Bader volume, Å³": 16.8, "quanta of the guest's vibrations, meV": [23, 23, 23], "relaxation volume, Å³": 9.4, "strain energy of the fixed cell, eV": 0.02, "atoms around the guest (x y z from it, Å)": "Ti 1.47 1.47 1.45; Ti 1.47 -1.47 1.45; Ti -1.47 1.47 1.45; Ti -1.47 -1.47 1.45; Al 0.00 2.93 -0.71; Al 0.00 -2.93 -0.71; Al -2.93 0.00 -0.71; Al 2.93 0.00 -0.71; Al 0.00 0.00 3.39; Ti 1.43 -1.43 -2.77; Ti 1.43 1.43 -2.77; Ti -1.43 -1.43 -2.77; Ti -1.43 1.43 -2.77"}}, "at the Ti vacancy": {"lone vacancy's formation energy, eV": {"r²SCAN": 2.07, "r²SCAN+rVV10": 2.14, "PBEsol": 1.97, "RPBE": 1.8}, "solution energy, with the making of the vacancy, eV": {"from Ar gas": {"static": {"r²SCAN": 6.4, "r²SCAN+rVV10": 6.26, "PBEsol": 5.81, "RPBE": 6.26}, "with zero-point energies": {"r²SCAN": 6.42, "r²SCAN+rVV10": 6.29, "PBEsol": 5.83, "RPBE": 6.28}}}, "binding energy, eV": {"static": {"r²SCAN": 4.2, "r²SCAN+rVV10": 4.24, "PBEsol": 3.88, "RPBE": 4.14}, "with zero-point energies": {"r²SCAN": 4.23, "r²SCAN+rVV10": 4.27, "PBEsol": 3.9, "RPBE": 4.17}}, "agreement": "r²SCAN, r²SCAN+rVV10, PBEsol and RPBE put the static binding energy from 3.88 to 4.24 eV, a spread of 9% of r²SCAN's value.", "log₁₀ of the vacancies per host atom that would trap half of the guests": {"100 °C": {"r²SCAN": -57.8, "r²SCAN+rVV10": -58.3, "PBEsol": -53.4, "RPBE": -57.0}, "400 °C": {"r²SCAN": -32.5, "r²SCAN+rVV10": -32.8, "PBEsol": -30.0, "RPBE": -32.0}, "800 °C": {"r²SCAN": -20.7, "r²SCAN+rVV10": -20.9, "PBEsol": -19.2, "RPBE": -20.4}}, "in r²SCAN": {"form": "The guest is on a site of Ti, 0.0 Å from its centre.", "guest's nearest atoms' distances, Å": {"Ti": [2.81, 2.81, 2.81, 2.81], "Al": [2.97, 2.97, 2.97, 2.97, 2.97, 2.97, 2.97, 2.97]}, "guest's Bader charge, e": -0.32, "guest's Bader volume, Å³": 17.0, "quanta of the guest's vibrations, meV": [14, 14, 23], "relaxation volume, Å³": 11.2, "strain energy of the fixed cell, eV": 0.03, "atoms around the guest (x y z from it, Å)": "Ti 0.00 2.81 0.00; Ti 0.00 -2.81 0.00; Ti -2.81 0.00 0.00; Ti 2.81 0.00 0.00; Al -1.49 1.49 2.10; Al -1.49 -1.49 2.10; Al 1.49 1.49 2.10; Al 1.49 -1.49 2.10; Al -1.49 1.49 -2.10; Al -1.49 -1.49 -2.10; Al 1.49 1.49 -2.10; Al 1.49 -1.49 -2.10"}}}, "run_times": ["a perfect crystal, relaxed in r²SCAN in VASP, 4 runs (1 to 2 atoms): 39 to 251 s each on 32 vCPUs (AMD EPYC).", "a perfect crystal, relaxed in PBEsol in VASP, 3 runs (1 to 2 atoms): 27 to 151 s each on 32 vCPUs (AMD EPYC, Intel Xeon).", "a perfect crystal, relaxed in RPBE in VASP, 3 runs (1 to 2 atoms): 27 to 138 s each on 32 vCPUs (AMD EPYC).", "a perfect crystal, relaxed in r²SCAN+rVV10 in VASP, 3 runs (1 to 2 atoms): 52 to 262 s each on 32 vCPUs (AMD EPYC).", "a reference gas, relaxed in r²SCAN in VASP, with its vibrations (1 atoms): 55 s on 16 vCPUs (AMD EPYC).", "a reference gas, relaxed in PBEsol in VASP, with its vibrations (1 atoms): 25 s on 16 vCPUs (Intel Xeon).", "a reference gas, relaxed in RPBE in VASP, with its vibrations (1 atoms): 31 s on 16 vCPUs (AMD EPYC).", "a reference gas, relaxed in r²SCAN+rVV10 in VASP, with its vibrations (1 atoms): 80 s on 16 vCPUs (Intel Xeon).", "single points in r²SCAN and r²SCAN+rVV10 in VASP, with Bader charges by critic2, and r²SCAN's levels on the fine mesh, 11 runs (95 to 97 atoms): 2,864 to 8,044 s each on 32 vCPUs (AMD EPYC, Intel Xeon).", "a PBEsol single point in VASP, on the coarse mesh, 11 runs (95 to 97 atoms): 521 to 950 s each on 16 vCPUs (AMD EPYC, Intel Xeon).", "a RPBE single point in VASP, on the coarse mesh, 11 runs (95 to 97 atoms): 466 to 962 s each on 16 vCPUs (AMD EPYC, Intel Xeon).", "a search for forms and paths with the learned potential PET-MAD-S 1.6, which only proposes structures (97 atoms): 1,086 s on 8 vCPUs (Intel Xeon).", "a search for forms and paths with the learned potential PET-OMat-S 1.0, which only proposes structures (97 atoms): 350 s on 8 vCPUs (Intel Xeon).", "the choice of the next runs, with any further paths from the learned potential PET-MAD-S 1.6, 8 runs: 3 to 176 s each on 4 vCPUs (AMD EPYC, Intel Xeon).", "a r²SCAN single point in VASP, to screen a proposed structure, 41 runs (95 to 97 atoms): 512 to 2,083 s each on 16 vCPUs (AMD EPYC, Intel Xeon).", "a r²SCAN relaxation in VASP, with the guest's force constants, 6 runs (96 to 97 atoms): 1,452 to 2,776 s each on 32 vCPUs (AMD EPYC, Intel Xeon).", "a r²SCAN search for a saddle in VASP, with the guest's force constants and a descent to its ends, 9 runs (97 atoms): 2,091 to 10,041 s each on 32 vCPUs (AMD EPYC, Intel Xeon).", "a r²SCAN search for a saddle in VASP, from an elastic band, with the guest's force constants and a descent to its ends, 3 runs (97 atoms): 3,524 to 8,383 s each on 32 vCPUs (AMD EPYC, Intel Xeon).", "PBEsol single points in VASP, with and without spin, 4 runs (96 to 97 atoms): 1,263 to 1,447 s each on 16 vCPUs (AMD EPYC).", "a search for single sites' forms with the learned potential PET-MAD-S 1.6, which only proposes structures, 2 runs (95 atoms): 274 to 275 s each on 4 vCPUs (AMD EPYC).", "a search for single sites' forms with the learned potential PET-OMat-S 1.0, which only proposes structures, 2 runs (95 atoms): 157 to 168 s each on 4 vCPUs (AMD EPYC).", "a r²SCAN relaxation in VASP, 3 runs (95 atoms): 1,170 to 1,237 s each on 32 vCPUs (AMD EPYC, Intel Xeon).", "a search for the guest's forms at a vacancy with the learned potential PET-MAD-S 1.6, which only proposes structures, 4 runs (96 atoms): 135 to 182 s each on 8 vCPUs (AMD EPYC, Intel Xeon).", "a search for the guest's forms at a vacancy with the learned potential PET-OMat-S 1.0, which only proposes structures, 2 runs (96 atoms): 63 to 88 s each on 8 vCPUs (Intel Xeon)."]}